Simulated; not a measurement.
{"material": "P6₃/mmc GaS(0001) on P-3m1 CaZn₂As₂(0001)", "family": "junctions of semiconductors and insulators", "design": {"substrate": "CaZn2As2", "film": "GaS", "fit": 1}, "method": "One abrupt interface between two stoichiometric slabs in vacuum, at 0 K, with the film strained to the substrate. Indices are on the axes of each space group's standard setting. Each crystal was relaxed beforehand in r²SCAN+rVV10 in VASP. The learned potential PET-MAD ranked its faces and endings, and with D3 chose the arrangement, and but for magnetic metals and some other magnets set the film's thinning and inner displacements and each slab's far face, which DFT holds as they are. r²SCAN+rVV10 in our DFT code (PAW, 480 eV, dipole correction) relaxed up to 6 Å on each side of the interface, and the same atoms of each slab alone, for up to three pairs of endings. The values are those of the pair with the highest work of separation less the cost of its two cuts, which is the potential's less what the bare slabs gain in DFT. Band edges are those of the unstrained bulk crystals in HSE06, plus any spin–orbit shift from r²SCAN in VASP, lined up by the atoms' potentials in each slab's middle, and followed to the interface along any field there.", "check_against_measurements": {"summary": "The valence offsets were compared with published measurements on 103 pairs, whatever face was measured, and the conduction offsets on 40, many of them derived from measured gaps. They were 0.91 and 0.93 eV off (root mean square). Half of the valence offsets were within 0.38 eV, but 19 missed by over 1 eV, and the worst by 3.9 eV. Sorted afterwards, those with a face that is said to be made neutral by a partly filled plane, or with a warning of a field, did no better than predicting no change, and those with a gap of over 6 eV were about 1.2 eV off. The work and the dipole are unchecked. About a fifth of the library was added after this comparison: most of its magnets, ordered alloys and semimetals, every crystal of over 24 atoms, and those with Pr, Nd or a noble gas.", "properties": {"valence offset": {"bar": "missed, with a mean error in a change of 0.92 eV, against a bar of 0.35 and 1.76 for predicting no change", "least_change_taken_as_resolved": "0.95 eV"}, "conduction offset": {"bar": "missed, with a mean error in a change of 0.70 eV, against a bar of 0.35 and 1.42 for predicting no change", "least_change_taken_as_resolved": "0.95 eV"}}}, "warnings": ["Nothing tests how far the two crystals would react in time, or whether this interface could be grown. Other faces, endings or oxygen contents can give very different values."], "substrate": {"formula": "CaZn2As2", "space_group": "P-3m1", "lattice_lengths_A": [4.134, 4.134, 6.963], "face": "(0001)", "cells_in_the_ending": 1, "outer_planes_before_relaxing": "Zn, As at 0.8 Å, Ca at 2.6 Å", "on_the_relaxed_bare_face": "each element's outermost atom lies at a depth of 0.0 Å for Zn, 0.4 Å for As and 2.3 Å for Ca", "hse06_gap_eV": 1.21, "r2scan_rvv10_gap_without_spin_orbit_coupling_eV": 0.89, "spin_orbit_coupling_included": true, "bare_ionisation_energy_eV": 4.57, "bare_electron_affinity_eV": 3.36}, "film": {"formula": "GaS", "space_group": "P6_3/mmc", "lattice_lengths_A": [3.578, 3.578, 15.471], "face": "(0001)", "cells_in_the_ending": 1, "outer_planes_before_relaxing": "S, Ga at 1.1 Å", "on_the_relaxed_bare_face": "each element's outermost atom lies at a depth of 0.0 Å for S and 1.1 Å for Ga", "note": "The lattice lengths are the unstrained crystal's, and the bare levels the strained film's.", "hse06_gap_eV": 2.28, "r2scan_rvv10_gap_without_spin_orbit_coupling_eV": 1.82, "spin_orbit_coupling_included": true, "bare_ionisation_energy_eV": 6.07, "bare_electron_affinity_eV": 3.79}, "fit": "4 cells of GaS(0001) on 3 of CaZn₂As₂(0001), with [2-1-10] along [1-100], in 44.4 Å² and 108 atoms; the film is strained by +0.0% and +0.0% in the plane and +0.2% along its normal", "values": {"valence_offset_eV": -1.85, "conduction_offset_eV": -0.79, "work_of_separation_J_per_m2": 0.28, "shortest_distance_across_A": 2.96, "interface_dipole_eV": -0.35, "alignment": "staggered (type II), with the lower conduction edge in GaS and the higher valence edge in CaZn₂As₂"}, "standard_errors": {}, "definitions": {"valence_offset_eV": "The film's valence edge less the substrate's.", "conduction_offset_eV": "The film's conduction edge less the substrate's.", "work_of_separation_J_per_m2": "The energy to part the interface into two relaxed slabs, with the film still strained.", "shortest_distance_across_A": "The shortest distance between an atom of the substrate and one of the film.", "interface_dipole_eV": "How far joining raises the film's levels against the substrate's, from where a common vacuum level puts them."}, "search": ["the learned potential PET-MAD, with D3's dispersion, relaxed 32 placings, and has a work of separation of 0.37 J/m² for this one", "CaZn₂As₂ ends, before relaxing and in one cell of its face, in Zn, As at 0.8 Å, Ca at 2.6 Å", "GaS ends, before relaxing and in one cell of its face, in S, Ga at 1.1 Å"], "other_endings": [], "bonding": "shortest distance across 2.96 Å (S–Zn, the film's atom first); contacts within 1.17 times their covalent radii and 0.7 Å of both atoms' shortest: none", "structure": {"cell_A": [[0.0, 7.16, 0.0], [-6.2, -3.58, 0.0], [0.0, 0.0, 64.0]], "symbols": "Zn As Ca As Zn Zn As Ca As Zn Zn As Ca As Zn Zn As Ca As Zn Zn As Ca As Zn Zn As Ca As Zn Zn As Ca As Zn Zn As Ca As Zn Zn As Ca As Zn Zn As Ca As Zn Zn As Ca As Zn Zn As Ca As Zn S Ga Ga S S Ga Ga S S Ga Ga S S Ga Ga S S Ga Ga S S Ga Ga S S Ga Ga S S Ga Ga S S Ga Ga S S Ga Ga S S Ga Ga S S Ga Ga S", "substrate_atoms": 60, "positions_from_the_learned_potential_A": [[-2.07, 1.19, 7.68], [-4.14, 2.39, 8.05], [-4.13, 0.0, 9.99], [-2.07, 1.19, 11.79], [-4.13, 2.39, 12.56], [-2.07, 1.19, 14.37], [-4.13, 2.39, 15.15], [-4.13, -0.0, 16.95], [-2.07, 1.19, 18.75], [-4.13, 2.39, 19.52], [-2.07, 1.19, 21.34], [-4.13, 2.39, 22.11], [-4.13, -0.0, 23.91], [-2.07, 1.19, 25.71], [-4.13, 2.39, 26.48], [-2.07, 1.19, 28.3], [-4.14, 2.39, 29.06], [-4.15, -0.01, 30.88], [-2.05, 1.21, 32.75], [-4.14, 2.39, 33.15], [-4.13, -2.39, 7.68], [-0.0, 2.39, 8.05], [-6.2, -3.57, 9.99], [-4.13, -2.39, 11.79], [-6.2, -1.19, 12.56], [-4.13, -2.39, 14.37], [-6.2, -1.19, 15.15], [0.0, 0.0, 16.95], [-4.13, -2.39, 18.75], [-6.2, -1.19, 19.52], [-4.13, -2.39, 21.34], [-6.2, -1.19, 22.11], [0.0, 0.0, 23.91], [-4.13, -2.39, 25.71], [-6.2, -1.19, 26.48], [-4.13, -2.39, 28.3], [-0.0, 2.39, 29.05], [-0.0, 0.02, 30.88], [-4.16, -2.37, 32.74], [-0.0, 2.39, 33.42], [-6.2, 1.19, 7.68], [-2.07, -1.19, 8.05], [-2.06, 3.58, 9.99], [-0.0, 4.77, 11.79], [-2.07, 5.97, 12.56], [0.0, 4.77, 14.37], [-2.07, 5.97, 15.15], [-2.07, 3.58, 16.95], [0.0, 4.77, 18.75], [-2.07, 5.97, 19.52], [0.0, 4.77, 21.34], [-2.07, 5.97, 22.11], [-2.07, 3.58, 23.91], [0.0, 4.77, 25.71], [-2.07, 5.97, 26.48], [0.0, 4.77, 28.3], [-2.07, -1.19, 29.06], [-2.05, 3.57, 30.87], [-0.0, 4.75, 32.74], [-2.07, -1.19, 33.14], [-6.2, 2.43, 56.32], [-5.17, 0.64, 55.24], [-5.16, 0.64, 52.8], [-6.19, 2.43, 51.73], [-5.16, 0.64, 48.56], [-6.19, 2.43, 47.49], [-6.18, 2.44, 45.05], [-5.15, 0.65, 43.98], [-6.19, 2.43, 40.8], [-5.16, 0.63, 39.73], [-5.17, 0.64, 37.29], [-6.2, 2.45, 36.21], [-6.2, -1.14, 56.32], [-5.17, -2.94, 55.24], [-5.16, -2.94, 52.8], [-6.19, -1.15, 51.73], [-5.16, -2.94, 48.56], [-6.19, -1.15, 47.49], [-6.18, -1.14, 45.05], [-5.15, -2.93, 43.98], [-6.19, -1.15, 40.8], [-5.16, -2.94, 39.73], [-5.15, -2.94, 37.29], [-6.2, -1.16, 36.17], [-3.1, 4.22, 56.32], [-2.07, 2.43, 55.24], [-2.06, 2.43, 52.8], [-3.09, 4.22, 51.73], [-2.06, 2.43, 48.56], [-3.09, 4.22, 47.49], [-3.08, 4.23, 45.05], [-2.05, 2.44, 43.98], [-3.09, 4.22, 40.8], [-2.05, 2.42, 39.73], [-2.07, 2.41, 37.29], [-3.07, 4.21, 36.22], [-3.1, 0.64, 56.32], [-2.07, -1.15, 55.24], [-2.06, -1.15, 52.8], [-3.09, 0.64, 51.73], [-2.06, -1.15, 48.56], [-3.09, 0.64, 47.49], [-3.08, 0.65, 45.05], [-2.05, -1.14, 43.98], [-3.09, 0.64, 40.8], [-2.06, -1.16, 39.74], [-2.06, -1.16, 37.31], [-3.11, 0.62, 36.21]], "relaxed_positions_A": [[-2.07, 1.19, 7.68], [-4.14, 2.39, 8.05], [-4.13, 0.0, 9.99], [-2.07, 1.19, 11.79], [-4.13, 2.39, 12.56], [-2.07, 1.19, 14.37], [-4.13, 2.39, 15.15], [-4.13, 0.0, 16.95], [-2.07, 1.19, 18.75], [-4.13, 2.39, 19.52], [-2.07, 1.19, 21.34], [-4.13, 2.39, 22.11], [-4.13, 0.0, 23.91], [-2.07, 1.19, 25.71], [-4.13, 2.39, 26.48], [-2.07, 1.19, 28.3], [-4.13, 2.39, 29.06], [-4.15, -0.01, 30.85], [-2.06, 1.2, 32.77], [-4.13, 2.39, 33.15], [-4.13, -2.39, 7.68], [-0.0, 2.39, 8.05], [-6.2, -3.57, 9.99], [-4.13, -2.39, 11.79], [-6.2, -1.19, 12.56], [-4.13, -2.39, 14.37], [-6.2, -1.19, 15.15], [0.0, 0.0, 16.95], [-4.13, -2.39, 18.75], [-6.2, -1.19, 19.52], [-4.13, -2.39, 21.34], [-6.2, -1.19, 22.11], [0.0, 0.0, 23.91], [-4.13, -2.39, 25.71], [-6.2, -1.19, 26.48], [-4.13, -2.39, 28.3], [0.0, 2.39, 29.06], [0.0, 0.01, 30.85], [-4.14, -2.38, 32.77], [-0.0, 2.39, 33.29], [-6.2, 1.19, 7.68], [-2.07, -1.19, 8.05], [-2.06, 3.58, 9.99], [-0.0, 4.77, 11.79], [-2.07, 5.97, 12.56], [0.0, 4.77, 14.37], [-2.07, 5.97, 15.15], [-2.07, 3.58, 16.95], [0.0, 4.77, 18.75], [-2.07, 5.97, 19.52], [0.0, 4.77, 21.34], [-2.07, 5.97, 22.11], [-2.07, 3.58, 23.91], [0.0, 4.77, 25.71], [-2.07, 5.97, 26.48], [0.0, 4.77, 28.3], [-2.07, -1.19, 29.07], [-2.06, 3.57, 30.85], [-0.0, 4.76, 32.77], [-2.07, -1.19, 33.14], [-6.2, 2.43, 56.38], [-5.17, 0.64, 55.3], [-5.16, 0.64, 52.85], [-6.2, 2.43, 51.78], [-5.16, 0.64, 48.61], [-6.19, 2.43, 47.54], [-6.19, 2.44, 45.1], [-5.15, 0.65, 44.03], [-6.19, 2.42, 40.86], [-5.17, 0.63, 39.78], [-5.17, 0.64, 37.35], [-6.2, 2.44, 36.28], [-6.2, -1.15, 56.38], [-5.17, -2.94, 55.3], [-5.16, -2.94, 52.85], [-6.2, -1.15, 51.78], [-5.16, -2.94, 48.61], [-6.19, -1.15, 47.54], [-6.19, -1.14, 45.1], [-5.15, -2.93, 44.03], [-6.19, -1.16, 40.86], [-5.16, -2.94, 39.78], [-5.15, -2.94, 37.35], [-6.19, -1.16, 36.25], [-3.1, 4.22, 56.38], [-2.07, 2.43, 55.3], [-2.06, 2.43, 52.85], [-3.09, 4.22, 51.78], [-2.06, 2.43, 48.61], [-3.09, 4.22, 47.54], [-3.09, 4.23, 45.1], [-2.05, 2.44, 44.03], [-3.09, 4.21, 40.86], [-2.06, 2.42, 39.78], [-2.06, 2.41, 37.35], [-3.07, 4.2, 36.29], [-3.1, 0.64, 56.38], [-2.07, -1.15, 55.3], [-2.06, -1.15, 52.85], [-3.09, 0.64, 51.78], [-2.06, -1.15, 48.61], [-3.09, 0.64, 47.54], [-3.09, 0.65, 45.1], [-2.05, -1.14, 44.03], [-3.09, 0.63, 40.86], [-2.06, -1.16, 39.79], [-2.06, -1.16, 37.37], [-3.11, 0.62, 36.29]], "largest_force_eV_per_A": 0.019}, "run_times": ["structure search with the learned potential PET-MAD and D3 (108 atoms): 169 s on 16 vCPUs (AMD EPYC).", "r²SCAN+rVV10 potentials and edges of a bulk crystal in our DFT code, 2 runs (5 to 8 atoms): 5 to 8 s each on 16 vCPUs (AMD EPYC, Intel Xeon).", "HSE06 band edges of a bulk crystal in our DFT code, 2 runs (5 to 8 atoms): 5 to 12 s each on 16 vCPUs (AMD EPYC, Intel Xeon).", "r²SCAN+rVV10 relaxation of a slab in our DFT code, 3 runs (48 to 108 atoms): 26 to 474 s each on 16 vCPUs (AMD EPYC).", "r²SCAN+rVV10 single point of a slab in our DFT code, 3 runs (48 to 108 atoms): 23 to 138 s each on 16 vCPUs (AMD EPYC)."]}